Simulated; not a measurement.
{"reaction": "SiCl(CH3)3 + cyclo[OSiH2OSiH2OSiH2] → Si(CH3)3(OSiH2OSiH2OSiH2Cl)", "site": "cyclo[OSiH2OSiH2OSiH2] stands for a siloxane ring of three Si. The surface is silica.", "what": "Exchange, which opens the ring. It breaks Si–Cl and Si–O, and makes Si–O and Si–Cl.", "about": "In area-selective deposition, unwanted growth often starts at a few sites or flaws of the surface that should stay bare. This is one first reaction at such a site, of a precursor, a fragment of one, an inhibitor, a co-reactant or a by-product. The second reactant is a small molecule that stands for one site of a surface, and its other groups only cap the bonds that would go on into the solid. It's free in the gas, so it lacks the solid's stiffness, crowding and neighbouring sites, and a cap that bends round and binds can set a value or a trend. Each molecule is taken as a monomer, though some dimerise, as many of Al's do. The entropies and rates are those of two free molecules, so they don't give a chance of sticking to a surface. The reaction was listed by rule, so the same pair may react faster in another way, and its molecules may never have been made. A complex may be held by a cap, and needn't be the lowest. Formulas show which atoms were joined at the start, and no multiple bonds.", "method": {"program": "PySCF 2.15.1, in Gaussian basis sets with density fitting. Elements beyond Kr have scalar-relativistic core potentials, and lighter ones no relativity.", "search": "The learned potential OrbMol-v2 searched each molecule's shapes, conformers and spins. It sought the path from random guesses with the bonds half made, and by drawing the free molecules together, and followed each saddle down on both sides. Isomers of one complex are taken to interconvert freely.", "structures": "The lowest few forms of each molecule and the lowest path's saddles were relaxed in ωB97X-D3(BJ), in def2-TZVP with def2-SVP on C and H. So were that path's intermediates, and the reactants' complex and the deepest one where the potential binds them by over 34 kJ/mol, in one whole spin. That functional also gave the harmonic vibrations (by finite differences), the dipoles, the Mayer bond orders and the Hirshfeld charges, whose free atoms are spherical, spin-restricted Hartree–Fock ones.", "energies": "Single points on those structures in def2-TZVPD, with no counterpoise correction. ωB97M-V is the main method, and each molecule has the spin that is lowest in it. Open shells are unrestricted, and so is a singlet saddle, pair's complex or molecule with a partly filled d shell, where ωB97X-D3(BJ) finds that lower. Those states were tested for stability only in that functional, from which the others start. The d⁰ molecules of Cr, Ru and Os were tested too, unless a doubt says otherwise, but are taken as open shells only where all four functionals prefer that by 8 kJ/mol or more, since exact exchange favours it. Other singlet molecules are restricted and untested. r²SCAN has no exact exchange, and usually puts barriers too low. Spin–orbit coupling is left out, but for the levels of free O, OH and halogen atoms, which are from separate first-order PBE0 runs in our DFT code.", "thermal_terms": "Ideal gases at 1 bar, of rigid rotors with unscaled harmonic vibrations, each in one conformer. The entropy of modes under about 100 cm⁻¹ is damped by Grimme's formula. All the methods share these terms.", "rates": "Transition-state theory from the free reactants over each saddle, with Eckart's tunnelling. That is in series with their meeting, as hard spheres 5 Å across, and with the products' parting, by detailed balance with such a meeting (or for a single product, with its falling apart at kT/h). They're forward rates, in the limit of high pressure, with any complex in a steady state. An error of 10 kJ/mol changes one eightfold at 300 °C. The shared entropies' error can be tenfold too, and isn't in the spread."}, "known_errors": ["Against measurements on small molecules, ωB97M-V missed three of our five marks. Its reaction enthalpies are off by 7 kJ/mol on average (8%) in 27 cases with no transition metal, which passed, and by 20 (24%) in 14 with one, which missed. Its 16 rates of abstraction are off threefold on average, which passed. Its 12 other rates are off twentyfold, and their changes between like cases by 106%, which missed. The worst are its only two of transition metals: Ti(NMe2)4 with NH3 is ten million times too slow, for no known reason, and Fe(CO)4 with H2, which changes spin, 20,000 times too fast. Its 20 activation energies are off by 7 kJ/mol (42%), which missed. In that order CCSD(T), which lacks that Ti case, is off by 6%, 16%, elevenfold, eightfold and 21%. Four more cases have no calculated rate. Nearly all the rates are of silanes and germanes, and none is of Mo, W, Ru, Rh or Ir, nor of an exchange between centres, a silylation, an addition to an oxo or a transfer of O.", "In 47 random cases with a rate, most of them small, a separate search from other random starts gave one over ten times higher in 1 (2%), by 300,000 times, and over ten times lower in 2.", "DFT refines only the potential's lowest saddle for a stage, unless that fails. ", "No site's model was checked against a measurement on a surface. So a small difference between two sites may be chance."], "molecules": {"SiCl(CH3)3": {"spin": "singlet", "reacting_bonds": ["Si–Cl 2.08 Å, order 1.09"], "charges_e": ["Si +0.39"], "dipole_D": 2.32, "symmetry_number": 3}, "cyclo[OSiH2OSiH2OSiH2]": {"spin": "singlet", "reacting_bonds": ["Si–O 1.64 Å, order 1.11"], "charges_e": ["Si +0.51"], "dipole_D": 0.0, "symmetry_number": 6}, "Si(CH3)3(OSiH2OSiH2OSiH2Cl)": {"spin": "singlet", "reacting_bonds": ["Si–O 1.66 Å, order 1.02", "Si–Cl 2.06 Å, order 1.11"], "charges_e": ["Si +0.45", "Si +0.43"], "dipole_D": 0.94, "symmetry_number": 1}}, "the_parted_bond_in_the_product": "Si–Cl 4.12 Å, order 0.00", "reaction_enthalpy_at_298_K_kJ_mol": {"ωB97M-V": -22.6, "PW6B95-D3(BJ)": -23.4, "PBE0-D3(BJ)": -24.9, "r²SCAN-D4": -22.6, "range": "2.3 kJ/mol, 10% of their mean size", "signs": "agree"}, "of_which_zero_point_kJ_mol": 2.1, "reaction_entropy_at_298_K_J_mol_K": -138.7, "ωB97M-V_reaction_free_energy_at_1_bar_kJ_mol": {"100 °C": 30.6, "200 °C": 46.4, "300 °C": 62.3, "400 °C": 78.2}, "paths": [{"whole_spin": "singlet", "tries": 128, "path": "The lowest found. A lower one may exist.", "stages": [{"saddle_between": "the reactants' complex and the product, by descents in DFT", "imaginary_mode_cm-1": "150i", "enthalpy_over_the_free_reactants_at_298_K_kJ_mol": {"ωB97M-V": 137.8, "PW6B95-D3(BJ)": 134.8, "PBE0-D3(BJ)": 137.8, "r²SCAN-D4": 143.6, "range": "8.8 kJ/mol, 6% of their mean size", "signs": "agree"}, "of_which_zero_point_kJ_mol": 5.7, "entropy_at_298_K_J_mol_K": -181.8, "parting": ["Si–Cl 2.41 Å, order 0.62", "Si–O 1.73 Å, order 0.80"], "forming": ["Si–O 2.00 Å, order 0.47", "Si–Cl 2.62 Å, order 0.37"], "charge_on_the_first_reactants_atoms_e": -0.06, "structure_Å": "C 0.00 0.00 0.00; H -0.92 0.34 -0.50; H 0.39 0.85 0.58; H -0.29 -0.77 0.73; Si 1.39 -0.64 -1.12; C 2.71 -0.89 0.19; H 2.64 -0.09 0.96; H 3.71 -0.90 -0.24; H 2.55 -1.85 0.70; C 1.74 0.65 -2.42; H 2.82 0.68 -2.64; H 1.23 0.42 -3.37; H 1.41 1.65 -2.09; Cl 2.55 -2.36 -2.34; O -2.68 -1.72 -1.73; Si -2.67 -3.20 -0.99; H -2.66 -3.00 0.47; H -3.87 -3.97 -1.42; O -1.32 -3.96 -1.51; Si 0.26 -3.50 -1.78; H 0.95 -3.78 -0.52; H 0.59 -4.22 -3.01; O -0.01 -1.80 -1.94; Si -1.43 -1.23 -2.66; H -1.36 0.23 -2.75; H -1.48 -1.88 -3.99"}]}], "rates": {"°C": [100, 200, 300, 400], "log10_rate_constant_cm3_per_molecule_and_s": {"ωB97M-V": [-35.2, -31.0, -28.2, -26.2], "PW6B95-D3(BJ)": [-34.8, -30.7, -27.9, -26.0], "PBE0-D3(BJ)": [-35.2, -31.0, -28.2, -26.2], "r²SCAN-D4": [-36.0, -31.6, -28.7, -26.6], "range": [1.2, 0.9, 0.8, 0.6]}, "ωB97M-V_log10_chance_per_collision": [-25.7, -21.5, -18.7, -16.8], "ωB97M-V_limited_at_300_°C_by": "a saddle", "ωB97M-V_tunnelling_factor_at_the_highest_saddle": [1.0, 1.0, 1.0, 1.0]}, "doubts": ["Some of these results are doubtful; see the notes after them."], "notes_on_the_results": {"doubts": ["On the potential the singlet saddle's descent towards the products stops in a strained form, about 119 kJ/mol over them. The way between the two wasn't sought, so the barrier may be higher."]}, "run_times": ["search over shapes, conformers and spins, with the learned potential OrbMol-v2, 2 runs (12 to 14 atoms): 23 to 29 s each on 4 vCPUs (AMD EPYC, Intel Xeon).", "ωB97X-D3(BJ) relaxations and vibrations, and single points in four functionals, in PySCF, 2 runs (12 to 14 atoms): 279 to 376 s each on 8 vCPUs (AMD EPYC, Intel Xeon).", "search over shapes, conformers and spins, with the learned potential OrbMol-v2 (26 atoms): 116 s on 16 vCPUs (Intel Xeon).", "ωB97X-D3(BJ) relaxations and vibrations, and single points in four functionals, in PySCF (26 atoms): 4,069 s on 16 vCPUs (Intel Xeon).", "search for a reaction's path, with the learned potential OrbMol-v2, 2 runs (26 atoms): 720 to 1,225 s each on 16 vCPUs (AMD EPYC).", "ωB97X-D3(BJ) saddle search and vibrations, and single points in four functionals, in PySCF (26 atoms): 6,589 s on 16 vCPUs (AMD EPYC)."]}